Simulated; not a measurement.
{"material": "amorphous Si₅₈Al₂₄Y₁₈ oxynitride with 6% N", "family": "silicate, aluminate and oxynitride glasses", "design": {"Al": 24, "Mg": 0, "Sr": 0, "La": 0, "Y": 18, "Sc": 0, "Ta": 0, "Ti": 0, "nitrogen": 6}, "nominal_atomic_percent": {"Si": 21.18, "Al": 8.77, "Y": 6.57, "O": 59.67, "N": 3.81}, "method": "One small cell of this glass, which a learned potential quenched from the melt. r²SCAN in the DFT code relaxed the atoms without spin, in a cell whose volume the potential had set, and HSE06 was run on the result. A gap lies between a cell's highest filled and lowest empty levels at Γ, so tail and defect states count. The formation energy is from the elements' crystals and O₂ and N₂ molecules, with no correction. The quench is many orders of magnitude faster than any real melt's, and the glass has no hydrogen or pores, so a deposited film may be denser or lighter. This composition may crystallise, unmix or lose nitrogen when it is really melted.", "check_against_measurements": "None of these values has been checked against measurements.", "atoms_in_the_cell": {"Al": 6, "N": 3, "O": 46, "Si": 17, "Y": 5}, "shows_crystalline_order": false, "formation_energy_ev_per_atom": -2.979, "r2scan_gap_ev": 4.672, "hse06_gap_ev": 5.683, "relaxation": {"converged": true, "steps": 6, "energy_change_ev": -0.073, "largest_force_left_ev_per_angstrom": 0.037}, "structure_from_the_learned_potential": {"cubic_cell_side_angstrom": 10.16, "positions_angstrom": {"Al": [[3.437, 6.97, 6.982], [7.963, 7.51, 3.238], [9.05, 3.125, 9.507], [3.648, 4.317, 1.639], [9.646, 1.557, 5.556], [4.091, 1.369, 8.793]], "N": [[4.825, 5.058, 4.13], [4.758, 2.861, 7.836], [0.503, 2.075, 9.651]], "O": [[7.426, 2.628, 8.716], [9.239, 5.854, 6.204], [8.584, 6.272, 2.142], [5.951, 4.97, 9.128], [1.21, 9.711, 8.704], [6.673, 8.767, 7.547], [1.113, 5.754, 1.158], [8.042, 8.719, 2.009], [3.905, 8.596, 7.502], [3.217, 0.152, 3.478], [2.486, 4.571, 3.16], [1.584, 1.789, 2.141], [3.199, 3.307, 5.465], [0.757, 0.943, 4.517], [9.419, 3.267, 5.791], [3.562, 6.049, 8.528], [1.601, 7.382, 7.348], [2.456, 3.677, 0.53], [9.378, 8.505, 7.312], [2.706, 6.0, 5.512], [6.023, 2.537, 4.516], [0.916, 6.68, 3.405], [6.653, 6.949, 4.164], [9.509, 4.363, 8.311], [5.508, 9.607, 2.02], [2.099, 4.056, 7.65], [5.323, 0.178, 8.827], [4.265, 5.746, 0.884], [8.856, 8.029, 4.62], [5.654, 10.082, 4.558], [7.542, 0.295, 0.216], [9.971, 4.274, 3.003], [4.887, 3.272, 2.212], [7.198, 4.423, 6.933], [0.997, 9.395, 2.459], [0.271, 7.387, 9.512], [5.417, 7.605, 9.488], [5.108, 6.784, 6.15], [7.263, 4.265, 3.061], [9.949, 1.135, 7.273], [7.951, 0.932, 5.505], [7.408, 0.987, 2.866], [8.635, 3.933, 0.785], [2.552, 1.538, 7.599], [3.059, 1.239, 10.156], [4.298, 7.919, 3.787]], "Si": [[3.255, 4.714, 4.675], [1.032, 1.129, 8.315], [5.241, 8.781, 8.347], [1.856, 2.143, 0.589], [7.101, 10.031, 1.692], [4.618, 9.502, 3.411], [8.877, 4.382, 6.781], [0.536, 8.311, 8.225], [5.116, 6.701, 4.524], [6.788, 1.104, 4.379], [1.039, 5.265, 2.675], [1.609, 0.519, 3.188], [8.564, 4.624, 2.206], [4.824, 6.077, 9.578], [3.205, 3.084, 7.093], [5.785, 3.753, 3.459], [6.258, 3.702, 8.128]], "Y": [[7.772, 0.367, 8.241], [1.404, 5.334, 9.167], [0.53, 7.285, 5.389], [0.091, 7.82, 1.475], [7.548, 7.302, 6.28]]}}, "structure_relaxed_by_dft": {"cubic_cell_side_angstrom": 10.16, "positions_angstrom": {"Al": [[3.425, 6.98, 7.003], [7.945, 7.49, 3.263], [9.04, 3.124, 9.509], [3.656, 4.319, 1.64], [9.653, 1.569, 5.539], [4.088, 1.37, 8.784]], "N": [[4.807, 5.05, 4.127], [4.75, 2.882, 7.836], [0.511, 2.091, 9.649]], "O": [[7.423, 2.62, 8.712], [9.269, 5.86, 6.221], [8.574, 6.26, 2.167], [5.956, 4.979, 9.114], [1.22, 9.744, 8.684], [6.671, 8.774, 7.547], [1.069, 5.734, 1.158], [8.054, 8.714, 2.051], [3.899, 8.611, 7.517], [3.23, 0.151, 3.462], [2.459, 4.573, 3.16], [1.597, 1.801, 2.144], [3.198, 3.298, 5.455], [0.78, 0.933, 4.521], [9.416, 3.279, 5.761], [3.557, 6.044, 8.544], [1.608, 7.413, 7.321], [2.461, 3.686, 0.523], [9.391, 8.531, 7.346], [2.69, 6.001, 5.506], [6.035, 2.53, 4.515], [0.875, 6.675, 3.409], [6.648, 6.924, 4.205], [9.511, 4.347, 8.308], [5.522, 9.582, 2.011], [2.077, 4.057, 7.626], [5.33, 0.183, 8.84], [4.291, 5.742, 0.894], [8.818, 8.035, 4.659], [5.678, 10.071, 4.54], [7.602, 0.227, 0.206], [9.952, 4.24, 2.996], [4.867, 3.245, 2.225], [7.21, 4.438, 6.929], [0.99, 9.41, 2.451], [0.346, 7.414, 9.526], [5.422, 7.599, 9.471], [5.088, 6.79, 6.163], [7.244, 4.252, 3.059], [9.938, 1.169, 7.268], [7.965, 0.935, 5.481], [7.405, 0.994, 2.84], [8.608, 3.934, 0.782], [2.565, 1.551, 7.592], [3.063, 1.24, 10.157], [4.296, 7.918, 3.797]], "Si": [[3.235, 4.713, 4.675], [1.028, 1.157, 8.303], [5.239, 8.791, 8.347], [1.866, 2.15, 0.588], [7.114, 10.009, 1.689], [4.63, 9.495, 3.403], [8.898, 4.382, 6.774], [0.57, 8.33, 8.227], [5.1, 6.692, 4.536], [6.8, 1.098, 4.361], [1.005, 5.257, 2.682], [1.624, 0.525, 3.179], [8.551, 4.619, 2.208], [4.825, 6.08, 9.581], [3.191, 3.091, 7.085], [5.771, 3.741, 3.463], [6.268, 3.707, 8.12]], "Y": [[7.785, 0.345, 8.229], [1.415, 5.316, 9.171], [0.52, 7.328, 5.38], [0.078, 7.822, 1.485], [7.537, 7.259, 6.304]]}}, "run_times": ["a learned potential's quench at 7 K/ps in LAMMPS, 4 melts to a run, 4 runs (397 to 402 atoms): 4,144 to 4,411 s each on 4 vCPUs (AMD EPYC).", "a learned potential's quench of 6 small cells in LAMMPS (82 atoms): 266 s on 4 vCPUs (AMD EPYC).", "r²SCAN relaxation, 6 runs (77 to 82 atoms): 25 to 82 s each on 16 vCPUs (AMD EPYC, Intel Xeon).", "r²SCAN single point, 6 runs (77 to 82 atoms): 6 to 16 s each on 16 vCPUs (AMD EPYC, Intel Xeon).", "HSE06 single point, 6 runs (77 to 82 atoms): 13 to 32 s each on 16 vCPUs (AMD EPYC, Intel Xeon)."]}